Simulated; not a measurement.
{"property": "cleavage", "host": "GaAs", "host_structure": "zinc-blende", "plane": "(1 1 1)", "series": ["The cleavage of zinc-blende GaAs", "The cleavage of zinc-blende crystals on (1 1 1)"], "definition": "The work of separation is the energy to part the crystal at a cut, per unit area, and so is the sum of the two new faces' energies. The rigid one moves the two sides apart with no atom relaxed, and the traction is its slope with the opening. The cut is the one with the lowest relaxed work that was found in the plane's own cell, and the lowest work also counts any wider cell that was searched. Griffith's toughness is the stress intensity at which a sharp mode-I crack on this plane releases the lowest work, by anisotropic elasticity in plane strain. It is given as a range over the directions of the crack's front. It leaves out lattice trapping and plastic flow, so a ductile metal's real toughness is far higher. The z axis is the plane's normal, so a slab's upper face is (1 1 1).", "method": "r²SCAN in VASP 6.6.1 (a patched build), on 12 atoms that are 19.6 Å thick, in a cell of 4.01 × 4.01 Å at 60°, with about 12.5 Å of vacuum once they're apart. The learned potential PET-MAD ranked 3 cuts of the plane's own cell, and searched the lowest for other forms, in 62 relaxations from shakes and bursts of heat. It searched 1 doubled cell and the 2×2 one likewise, for reconstructions and stepped cuts, in 3538 more. r²SCAN then relaxed the starts that are listed, and every value and structure here is DFT's. No atom was added or removed, and a reconstruction of a longer period would be missed. Proposed forms in which a layer peels off were left out, since in a metastable crystal they begin another phase. So were clean faces on which the search's heat or hard shakes had put an atom on another element's site, or sunk one metal below another, which takes diffusion. The slab's middle, with 4 of its atoms, was held as in the crystal. The rest was relaxed on 36 k-points, and the energy is on 81 k-points, with Gaussian smearing of 0.1 eV and, where its faces differ, a dipole correction. A relaxation had that only if the slab has a gap and its two vacuum levels differ by over 1 eV. The closed cell has the same points in the plane, and its cut was opened by lengthening its third vector, with fewer points along that as it opens. All values are from plane waves to 600 eV and the PAW datasets Ga_h and As_d. Stresses were corrected for the basis's Pulay stress. Moments, parallel on each face, were tried on the atoms that lose bonds, in the rigid cut and in any low slab with a gap under 0.6 eV. A magnetic state is given if it's over 4 meV lower, so where moments are just setting in, a traction can be too high by a few per cent of the peak. PBEsol and r²SCAN+rVV10 repeated the key energies, and the traction at r²SCAN's peak, as single points on its structures, strained to their own lattices, but for r²SCAN+rVV10, which is on r²SCAN's. HSE06 repeated the relaxed work on the unstrained structures and 16 k-points, with r²SCAN's change to the finer mesh added. The other functionals had the starting moments of r²SCAN's magnetic states, and tried no others. Bader's charges are from critic2. Neighbours are listed out to 3.00 Å, or to 1.22 times the nearest one's distance if that is more, and gaps are those on the k-mesh. There is no spin–orbit coupling, zero-point motion or temperature.", "known_errors": "On the cases calculated so far, the main method missed its check against published measurements, most of them taken from abstracts or at second hand: Griffith's toughness was off by 31% (0.18 MPa√m) at the median of 37 measured planes of brittle crystals, and too low in 25, and the order was right in 92% of the pairs whose measurements differ by over 30%. The plane of lowest toughness was one that is seen to cleave most readily in 36 of 47 crystals. In a sample of planes, a finer k-mesh or a thicker slab moved the work by under 1%, but by 3% where a face reconstructs deeply. Single points in a second code, our DFT code, on the same structures gave most works within 2%, and all within about 4%. With dispersion a slab still attracts its images: twice the vacuum raised such functionals' works by up to 0.013 J/m², which is 3% of a layered crystal's. A harder search of the wider cells was then added wherever a wider form competes, except in metallic elements, but such a plane may have a still lower one. The traction is that of the cut of the lowest rigid work, and on the learned potential another cut's peak is over 10% lower in 4% of planes.", "doubts": ["Some of these results are doubtful; see the notes after them."], "rigid_work_of_separation_J_per_m2": {"r2SCAN": 2.7, "PBEsol": 2.62, "r2SCAN+rVV10": 2.96}, "relaxed_work_of_separation_J_per_m2": {"r2SCAN": 2.67, "PBEsol": 2.59, "r2SCAN+rVV10": 2.93, "HSE06": 2.78}, "relaxed_work_of_separation_in_a_wider_cell_J_per_m2": {"r2SCAN": 1.806, "PBEsol": 1.655, "r2SCAN+rVV10": 2.06, "HSE06": 1.753}, "agreement_on_the_lowest_work": "The methods span 0.405 J/m², or 22% of their mean size.", "peak_traction_GPa": {"r2SCAN": 17.0, "PBEsol": 16.1, "r2SCAN+rVV10": 17.7}, "agreement_on_the_traction": "The methods span 1.6 GPa, or 9% of their mean size.", "opening_at_the_peak_r2SCAN_ang": 0.6, "Griffith_toughness_r2SCAN_MPa_sqrt_m": [0.476, 0.479], "stiffness_along_the_normal_r2SCAN_GPa": 151, "cut": {"bonds_broken_in_the_cell": "1 Ga–As of 2.46 Å", "outermost_atoms": "1 Ga on the upper face and 1 As on the lower", "gap_between_its_atomic_planes_ang": 2.46, "bonds_broken_per_nm2": 7.2, "rigid_work_per_broken_bond_r2SCAN_eV": 2.35}, "perfect_crystal_r2SCAN": {"space_group": "F-43m (216)", "conventional_cell_to_which_the_indices_refer": {"a_ang": 5.67}, "gap_eV": 0.91, "atoms": [{"element": "As", "neighbours_ang": "4 Ga at 2.455", "bader_charge_e": -0.75}, {"element": "Ga", "neighbours_ang": "4 As at 2.455", "bader_charge_e": 0.75}]}, "rigid_opening_r2SCAN": {"columns": ["opening_ang", "energy_J_per_m2", "traction_GPa", "gap_eV", "largest_moment_muB"], "rows": ["0 | 0.0 | 0.03 | 0.91 | –", "0.15 | 0.078 | 9.26 | 0.83 | –", "0.3 | 0.257 | 14.3 | 0.7 | –", "0.45 | 0.488 | 16.5 | 0.55 | –", "0.6 | 0.741 | 17.0 | 0.38 | –", "0.8 | 1.076 | 16.5 | 0.18 | –", "1.05 | 1.463 | 14.7 | 0.0 | –", "1.4 | 1.913 | 11.2 | 0.0 | –", "1.9 | 2.324 | 5.68 | 0.0 | 0.21", "2.6 | 2.577 | 1.7 | 0.0 | 0.25", "3.6 | 2.664 | 0.23 | 0.0 | 0.26", "apart | 2.703 | – | 0.0 | 0.29"]}, "starts_on_the_coarser_mesh_r2SCAN": [{"start": "the rigid cut", "work_J_per_m2": 2.85}, {"start": "a trial of moments", "work_J_per_m2": 2.67, "ended": "as the one given"}, {"start": "a shake of the best", "work_J_per_m2": 2.67}, {"start": "the potential's lowest", "cells": 4, "cut": "another, which is stepped", "work_J_per_m2": 1.81, "ended": "as the one given"}, {"start": "the potential's lowest", "cells": 2, "cut": "another, which is stepped", "work_J_per_m2": 2.24}, {"start": "the potential's lowest", "cells": 2, "work_J_per_m2": 2.37}, {"start": "a shake of the best", "cells": 4, "cut": "another, which is stepped", "work_J_per_m2": 1.81}], "relaxed_slab_r2SCAN": {"slab_gap_eV": 0.0, "work_function_eV": {"upper_face": 4.07, "lower_face": 5.41}, "moment_muB_per_cell": 1.34, "outermost_atoms_of_the_upper_face": [{"element": "Ga", "depth_ang": 0.0, "moved_outwards_ang": 0.0, "moved_sideways_ang": 0.0, "neighbours_ang": "3 As at 2.436", "bader_charge_e": 0.54, "moment_muB": 0.14}, {"element": "As", "depth_ang": 0.76, "moved_outwards_ang": 0.06, "moved_sideways_ang": 0.0, "neighbours_ang": "3 Ga at 2.436, 1 Ga at 2.500", "bader_charge_e": -0.72, "moment_muB": 0.06}], "outermost_atoms_of_the_lower_face": [{"element": "As", "depth_ang": 0.0, "moved_outwards_ang": -0.02, "moved_sideways_ang": 0.0, "neighbours_ang": "3 Ga at 2.434", "bader_charge_e": -0.57, "moment_muB": 0.29}, {"element": "Ga", "depth_ang": 0.75, "moved_outwards_ang": 0.05, "moved_sideways_ang": 0.0, "neighbours_ang": "3 As at 2.434, 1 As at 2.504", "bader_charge_e": 0.71, "moment_muB": 0.0}], "structure": {"cell_ang": [[4.009, 0.0, 0.0], [2.005, 3.472, 0.0], [0.0, 0.0, 29.7]], "atoms_ang": ["As 0.000 0.000 6.266", "Ga 2.005 1.157 7.019", "As 2.005 1.157 9.523", "Ga 4.009 2.315 10.318", "As 4.009 2.315 12.797", "Ga 6.014 3.472 13.616", "As 6.014 3.472 16.071", "Ga 8.019 4.630 16.889", "As 8.019 4.630 19.371", "Ga 10.023 5.787 20.176", "As 10.023 5.787 22.676", "Ga 12.028 6.944 23.435"]}}, "slab_in_the_wider_cell_r2SCAN": {"cell": "8.02 × 8.02 Å at 60°", "sort": "a stepped cut, which shares the atoms otherwise between the sides", "ionisation_energy_of_the_highest_filled_level_which_may_be_a_surface_state_eV": {"upper_face": 4.45, "lower_face": 4.81}, "outermost_atoms_of_the_upper_face": [{"element": "Ga", "depth_ang": 0.0, "neighbours_ang": "2 As at 2.398, 1 As at 2.495", "bader_charge_e": 0.63}, {"element": "Ga", "depth_ang": 0.0, "neighbours_ang": "2 As at 2.398, 1 As at 2.494", "bader_charge_e": 0.63}, {"element": "As", "depth_ang": 0.05, "neighbours_ang": "2 Ga at 2.398, 1 Ga at 2.507", "bader_charge_e": -0.56}, {"element": "As", "depth_ang": 0.14, "neighbours_ang": "3 Ga at 2.494, 1 Ga at 2.505", "bader_charge_e": -0.8}], "outermost_atoms_of_the_lower_face": [{"element": "Ga", "depth_ang": 0.0, "neighbours_ang": "3 As at 2.525", "bader_charge_e": 0.62}, {"element": "As", "depth_ang": 0.97, "neighbours_ang": "3 Ga at 2.439", "bader_charge_e": -0.61}, {"element": "As", "depth_ang": 1.26, "neighbours_ang": "1 Ga at 2.484, 2 Ga at 2.499, 1 Ga at 2.527", "bader_charge_e": -0.74}, {"element": "As", "depth_ang": 1.27, "neighbours_ang": "1 Ga at 2.482, 2 Ga at 2.499, 1 Ga at 2.524", "bader_charge_e": -0.74}, {"element": "Ga", "depth_ang": 1.7, "neighbours_ang": "3 As at 2.482, 1 As at 2.618", "bader_charge_e": 0.76}], "structure": {"cell_ang": [[8.019, 0.0, 0.0], [4.009, 6.944, 0.0], [0.0, 0.0, 32.1]], "atoms_ang": ["As 2.140 1.079 8.740", "As 4.036 4.614 8.453", "As 5.928 1.077 8.747", "As 8.045 4.744 8.747", "Ga 4.038 -0.017 7.482", "Ga 5.898 5.691 9.604", "Ga 8.043 2.301 9.183", "Ga 10.195 5.688 9.605", "As 4.021 2.310 12.037", "As 6.024 5.778 12.037", "As 8.030 2.308 11.801", "As 10.044 5.775 12.036", "Ga 4.034 2.463 9.604", "Ga 8.035 6.935 12.799", "Ga 10.008 3.448 12.782", "Ga 12.041 6.969 12.782", "As 6.014 3.472 15.252", "As 8.018 6.944 15.252", "As 10.023 3.472 15.252", "As 12.028 6.944 15.252", "Ga 6.049 3.452 12.781", "Ga 10.023 8.101 16.071", "Ga 12.028 4.629 16.071", "Ga 14.032 8.101 16.071", "As 8.018 4.629 18.526", "As 10.023 8.101 18.526", "As 12.028 4.629 18.526", "As 14.032 8.101 18.526", "Ga 8.018 4.629 16.071", "Ga 12.028 9.258 19.339", "Ga 14.034 5.790 19.340", "Ga 16.035 9.256 19.340", "As 10.007 5.796 21.814", "As 12.018 9.264 21.789", "As 14.014 5.810 21.790", "As 16.008 9.263 21.790", "Ga 10.020 5.788 19.354", "Ga 14.010 10.417 22.666", "Ga 16.012 6.959 22.665", "Ga 18.021 10.428 22.561", "As 12.247 7.094 25.159", "As 14.012 10.151 25.159", "As 15.779 7.093 25.157", "As 18.021 10.428 25.066", "Ga 12.016 6.963 22.666", "Ga 15.864 11.674 25.208", "Ga 18.022 7.939 25.210", "Ga 20.177 11.672 25.210"]}}, "notes_on_the_results": {"doubts": ["The narrow slab relaxed without the dipole correction, though its faces' levels differ by 1.3 eV. With it its ions would move a little, and those levels with them.", "The cut's two faces differ, and charge or a field can pass between them through so thin a slab. The work may then depend on its thickness. The rigid cut has no gap, as is usual for a polar cut, whose work may be much lower with a stepped cut in a larger cell than was searched.", "HSE06 ended with another total moment than r²SCAN's, so its value may be another state's."]}, "run_times": ["r²SCAN relaxation of the crystal, in VASP (2 atoms): 220 s on 16 vCPUs (AMD EPYC).", "a search of cuts and their faces on the learned potential PET-MAD (12 atoms): 97 s on 16 vCPUs (Intel Xeon).", "r²SCAN relaxation of a slab, in VASP, 5 runs (12 to 24 atoms): 683 to 7,257 s each on 16 vCPUs (AMD EPYC, Intel Xeon).", "r²SCAN relaxation of a slab, from a shake, in VASP (12 atoms): 3,255 s on 16 vCPUs (AMD EPYC).", "r²SCAN single point of the closed cell, in VASP, 2 runs (12 atoms): 58 to 296 s each on 16 vCPUs (Intel Xeon).", "r²SCAN single point of a slab, in VASP, 8 runs (12 to 48 atoms): 683 to 21,246 s each on 32 vCPUs (AMD EPYC, Intel Xeon).", "r²SCAN single point of a partly opened cut, in VASP, 10 runs (12 atoms): 223 to 2,966 s each on 16 vCPUs (AMD EPYC, Intel Xeon).", "PBEsol relaxation of the crystal, in VASP (2 atoms): 32 s on 16 vCPUs (AMD EPYC).", "PBEsol single point of the closed cell, in VASP (12 atoms): 70 s on 16 vCPUs (Intel Xeon).", "PBEsol single point of a slab, in VASP, 3 runs (12 atoms): 222 to 347 s each on 16 vCPUs (AMD EPYC).", "PBEsol single point of a partly opened cut, in VASP (12 atoms): 66 s on 16 vCPUs (Intel Xeon).", "r²SCAN+rVV10 single point of the closed cell, in VASP (12 atoms): 201 s on 16 vCPUs (AMD EPYC).", "r²SCAN+rVV10 single point of a slab, in VASP, 3 runs (12 atoms): 893 to 2,451 s each on 16 vCPUs (AMD EPYC, Intel Xeon).", "r²SCAN+rVV10 single point of a partly opened cut, in VASP (12 atoms): 318 s on 16 vCPUs (AMD EPYC).", "HSE06 single point of the closed cell, in VASP (12 atoms): 1,262 s on 32 vCPUs (AMD EPYC).", "HSE06 single point of a slab, in VASP, 3 runs (12 to 48 atoms): 9,664 to 31,133 s each on 32 vCPUs (AMD EPYC, Intel Xeon).", "r²SCAN single point of a slab, in VASP, 2 runs (12 atoms): 497 to 1,918 s each on 16 vCPUs (AMD EPYC).", "a search of faces in a wider cell on the learned potential PET-MAD, 8 runs (24 to 48 atoms): 721 to 6,306 s each on 16 vCPUs (AMD EPYC, Intel Xeon).", "r²SCAN relaxation of a slab, in VASP, 2 runs (48 atoms): 2,619 to 6,748 s each on 32 vCPUs (AMD EPYC).", "r²SCAN trial of moments, in VASP (48 atoms): 2,799 s on 32 vCPUs (Intel Xeon).", "r²SCAN trial of moments, in VASP, 4 runs (24 atoms): 2,221 to 4,178 s each on 16 vCPUs (AMD EPYC, Intel Xeon).", "r²SCAN relaxation of a slab, from a shake, in VASP (48 atoms): 7,924 s on 32 vCPUs (AMD EPYC).", "PBEsol single point of a slab, in VASP, 2 runs (48 atoms): 2,014 to 3,287 s each on 32 vCPUs (AMD EPYC, Intel Xeon).", "r²SCAN+rVV10 single point of a slab, in VASP, 2 runs (48 atoms): 4,255 to 26,422 s each on 32 vCPUs (AMD EPYC).", "a single point, in VASP, with no result as it passed its time limit: 36,004 s on 32 vCPUs (AMD EPYC).", "r²SCAN phonons and stiffness of the unstrained crystal, in VASP (32 atoms): 3,883 s on 32 vCPUs (AMD EPYC)."]}